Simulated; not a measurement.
{"series": "W clusters on hydroxylated monoclinic HfO₂(-111), with 2.3 terminal OH and 2.3 bridging OH per nm²", "what_changes": "the number of atoms", "about": "These values are gathered from the members' own records, and the series may have further members that aren't given here. A pair of members is compared in the methods that have both. The methods disagree on it if two put it in opposite orders, each by more than any stated margin, and it's otherwise too close to tell if one is within that margin. Signs are counted likewise. A percentage is null where the mean size is within the margin. Agreement between methods doesn't show that they're right.", "quantities": [{"quantity": "binding of the last atom, against a lone adatom, in eV", "methods_and_checks": ["Slab DFT in our DFT code, on the lowest flat and heaped clusters that a search with learned potentials and DFT found. Each semilocal method relaxed those, and any hybrid's or VASP's values are single points. A positive binding is a gain. One that breaks or much stretches a bond of the slab counts as reacted, and is used only where no other was found, or where most clusters react. A cluster is heaped if an atom sits on top of others, or stands over 1.2 Å above one and clearly further from the slab, so an upright one counts. Any other is called flat, and can be tilted, puckered or even three-dimensional. Either may be a saddle. This method missed our own marks against measurements. In r²SCAN+rVV10, dimers' binding on metals had a median error of 47% (0.09 eV; always guessing the measured median gives 34%), too strong in 6 of 14, with the right sign in 10 of 11 changes over 0.1 eV. Lone atoms' binding, nearly all on metals, had a median error of 26% (0.53 eV; always guessing the measured median gives 15%), too strong in 21 of 26, with the right sign in 48 of 62 changes over 0.1 eV. Whether the flat cluster of six is the lower gave the observed wetting in 50 of 59 pairs, and wrongly said 'wets' in 9 and 'does not wet' in 0, while guessing that metals alone are wetted gets 50. No nitride, silica or passivated face was among these. The search can miss a form's lowest cluster, and the slab, its mesh or a sheet's cell can be too small. A search of twice the effort from another seed, on 25 random pairs whose surface mostly stays intact, ended over 0.1 eV lower for 8 of 129 structures and as much higher for 1 (by at most 1.2 eV, or 11% of that one's binding against free atoms). It found 6 forms that the first hadn't, and missed 3. With a denser mesh (and a metal one layer thicker) or a wider sheet, the binding per atom of 12 clusters of four against free atoms moved by at most 0.09 eV (2%). Heaped less flat moved by at most 0.11 eV (10% of its mean size), but for one case whose new search missed the lowest heap, by 2.0 eV."], "members": [{"member": "2 atoms", "note": "Its own record lists doubts.", "r²SCAN+rVV10": 2.64, "rev-vdW-DF2": 2.96, "HSE06+D3(BJ)": 2.43}, {"member": "3 atoms", "note": "A reacted structure lies 0.3 eV lower in r²SCAN+rVV10. Its own record lists doubts.", "r²SCAN+rVV10": 3.43, "rev-vdW-DF2": 3.86}, {"member": "4 atoms", "note": "A reacted structure lies 1.7 eV lower in r²SCAN+rVV10. Its own record lists doubts.", "r²SCAN+rVV10": 3.87, "rev-vdW-DF2": 4.15}, {"member": "5 atoms", "note": "Its flat form's atoms differ in height by 1.0 Å, so that form isn't a level layer. A reacted structure lies 1.6 eV lower in r²SCAN+rVV10. Its own record lists doubts.", "r²SCAN+rVV10": 3.92, "rev-vdW-DF2": 4.28}, {"member": "6 atoms", "note": "Its flat form's atoms differ in height by 0.9 Å, so that form isn't a level layer. A reacted structure lies 1.5 eV lower in r²SCAN+rVV10. Its own record lists doubts.", "r²SCAN+rVV10": 3.8, "rev-vdW-DF2": 3.98}], "agreement": {"margin": 0.05, "all methods": {"on_each_member's_sign": {"agree": 5, "disagree": 0}, "on_each_pair's_order": {"agree": 9, "disagree": 0, "too_close_to_tell": 1}}, "rev-vdW-DF2 against r²SCAN+rVV10": {"on_each_member's_sign": {"agree": 5, "disagree": 0}, "on_each_pair's_order": {"agree": 9, "disagree": 0, "too_close_to_tell": 1}, "mean_difference": 0.314, "mean_absolute_difference_as_percent_of_the_mean_size": 8.9, "mean_absolute_difference_in_changes_between_members_as_percent_of_their_mean_size": 19.3}}}, {"quantity": "energy per atom over the bulk metal, in eV", "methods_and_checks": ["Slab DFT in our DFT code, on the lowest flat and heaped clusters that a search with learned potentials and DFT found. Each semilocal method relaxed those, and any hybrid's or VASP's values are single points. A positive binding is a gain. One that breaks or much stretches a bond of the slab counts as reacted, and is used only where no other was found, or where most clusters react. A cluster is heaped if an atom sits on top of others, or stands over 1.2 Å above one and clearly further from the slab, so an upright one counts. Any other is called flat, and can be tilted, puckered or even three-dimensional. Either may be a saddle. This method missed our own marks against measurements. In r²SCAN+rVV10, dimers' binding on metals had a median error of 47% (0.09 eV; always guessing the measured median gives 34%), too strong in 6 of 14, with the right sign in 10 of 11 changes over 0.1 eV. Lone atoms' binding, nearly all on metals, had a median error of 26% (0.53 eV; always guessing the measured median gives 15%), too strong in 21 of 26, with the right sign in 48 of 62 changes over 0.1 eV. Whether the flat cluster of six is the lower gave the observed wetting in 50 of 59 pairs, and wrongly said 'wets' in 9 and 'does not wet' in 0, while guessing that metals alone are wetted gets 50. No nitride, silica or passivated face was among these. The search can miss a form's lowest cluster, and the slab, its mesh or a sheet's cell can be too small. A search of twice the effort from another seed, on 25 random pairs whose surface mostly stays intact, ended over 0.1 eV lower for 8 of 129 structures and as much higher for 1 (by at most 1.2 eV, or 11% of that one's binding against free atoms). It found 6 forms that the first hadn't, and missed 3. With a denser mesh (and a metal one layer thicker) or a wider sheet, the binding per atom of 12 clusters of four against free atoms moved by at most 0.09 eV (2%). Heaped less flat moved by at most 0.11 eV (10% of its mean size), but for one case whose new search missed the lowest heap, by 2.0 eV."], "members": [{"member": "2 atoms", "note": "Its own record lists doubts.", "r²SCAN+rVV10": 4.66, "rev-vdW-DF2": 4.57}, {"member": "3 atoms", "note": "A reacted structure lies 0.3 eV lower in r²SCAN+rVV10. Its own record lists doubts.", "r²SCAN+rVV10": 3.96, "rev-vdW-DF2": 3.77}, {"member": "4 atoms", "note": "A reacted structure lies 1.7 eV lower in r²SCAN+rVV10. Its own record lists doubts.", "r²SCAN+rVV10": 3.5, "PBEsol": 3.46, "rev-vdW-DF2": 3.3}, {"member": "5 atoms", "note": "Its flat form's atoms differ in height by 1.0 Å, so that form isn't a level layer. A reacted structure lies 1.6 eV lower in r²SCAN+rVV10. Its own record lists doubts.", "r²SCAN+rVV10": 3.21, "rev-vdW-DF2": 2.99}, {"member": "6 atoms", "note": "Its flat form's atoms differ in height by 0.9 Å, so that form isn't a level layer. A reacted structure lies 1.5 eV lower in r²SCAN+rVV10. Its own record lists doubts.", "r²SCAN+rVV10": 3.04, "PBEsol": 2.97, "rev-vdW-DF2": 2.84}], "agreement": {"margin": 0.04, "all methods": {"on_each_member's_sign": {"agree": 5, "disagree": 0}, "on_each_pair's_order": {"agree": 10, "disagree": 0}}, "rev-vdW-DF2 against r²SCAN+rVV10": {"on_each_member's_sign": {"agree": 5, "disagree": 0}, "on_each_pair's_order": {"agree": 10, "disagree": 0}, "mean_difference": -0.18, "mean_absolute_difference_as_percent_of_the_mean_size": 4.9, "mean_absolute_difference_in_changes_between_members_as_percent_of_their_mean_size": 6.8}, "PBEsol against r²SCAN+rVV10": {"on_each_member's_sign": {"agree": 2, "disagree": 0}, "on_each_pair's_order": {"agree": 1, "disagree": 0}, "mean_difference": -0.055, "mean_absolute_difference_as_percent_of_the_mean_size": 1.7, "mean_absolute_difference_in_changes_between_members_as_percent_of_their_mean_size": 6.5}}}, {"quantity": "heaped less flat, for the whole cluster (positive if flat is lower), in eV", "methods_and_checks": ["Slab DFT in our DFT code, on the lowest flat and heaped clusters that a search with learned potentials and DFT found. Each semilocal method relaxed those, and any hybrid's or VASP's values are single points. A positive binding is a gain. One that breaks or much stretches a bond of the slab counts as reacted, and is used only where no other was found, or where most clusters react. A cluster is heaped if an atom sits on top of others, or stands over 1.2 Å above one and clearly further from the slab, so an upright one counts. Any other is called flat, and can be tilted, puckered or even three-dimensional. Either may be a saddle. This method missed our own marks against measurements. In r²SCAN+rVV10, dimers' binding on metals had a median error of 47% (0.09 eV; always guessing the measured median gives 34%), too strong in 6 of 14, with the right sign in 10 of 11 changes over 0.1 eV. Lone atoms' binding, nearly all on metals, had a median error of 26% (0.53 eV; always guessing the measured median gives 15%), too strong in 21 of 26, with the right sign in 48 of 62 changes over 0.1 eV. Whether the flat cluster of six is the lower gave the observed wetting in 50 of 59 pairs, and wrongly said 'wets' in 9 and 'does not wet' in 0, while guessing that metals alone are wetted gets 50. No nitride, silica or passivated face was among these. The search can miss a form's lowest cluster, and the slab, its mesh or a sheet's cell can be too small. A search of twice the effort from another seed, on 25 random pairs whose surface mostly stays intact, ended over 0.1 eV lower for 8 of 129 structures and as much higher for 1 (by at most 1.2 eV, or 11% of that one's binding against free atoms). It found 6 forms that the first hadn't, and missed 3. With a denser mesh (and a metal one layer thicker) or a wider sheet, the binding per atom of 12 clusters of four against free atoms moved by at most 0.09 eV (2%). Heaped less flat moved by at most 0.11 eV (10% of its mean size), but for one case whose new search missed the lowest heap, by 2.0 eV."], "members": [{"member": "3 atoms", "note": "A reacted structure lies 0.3 eV lower in r²SCAN+rVV10. Its own record lists doubts.", "r²SCAN+rVV10": 0.76, "rev-vdW-DF2": 0.6}, {"member": "4 atoms", "note": "A reacted structure lies 1.7 eV lower in r²SCAN+rVV10. Its own record lists doubts.", "r²SCAN+rVV10": -0.01, "rev-vdW-DF2": 0.03, "HSE06+D3(BJ)": 0.13}, {"member": "5 atoms", "note": "Its flat form's atoms differ in height by 1.0 Å, so that form isn't a level layer. A reacted structure lies 1.6 eV lower in r²SCAN+rVV10. Its own record lists doubts.", "r²SCAN+rVV10": -2.37, "rev-vdW-DF2": -2.48}, {"member": "6 atoms", "note": "Its flat form's atoms differ in height by 0.9 Å, so that form isn't a level layer. A reacted structure lies 1.5 eV lower in r²SCAN+rVV10. Its own record lists doubts.", "r²SCAN+rVV10": -2.9, "PBEsol": -3.01, "rev-vdW-DF2": -2.79, "HSE06+D3(BJ)": -2.73}], "agreement": {"margin": 0.05, "all methods": {"on_each_member's_sign": {"agree": 3, "disagree": 0, "too_close_to_tell": 1}, "on_each_pair's_order": {"agree": 6, "disagree": 0}}, "rev-vdW-DF2 against r²SCAN+rVV10": {"on_each_member's_sign": {"agree": 3, "disagree": 0, "too_close_to_tell": 1}, "on_each_pair's_order": {"agree": 6, "disagree": 0}, "mean_difference": -0.03, "mean_absolute_difference_as_percent_of_the_mean_size": 7.0, "mean_absolute_difference_in_changes_between_members_as_percent_of_their_mean_size": 7.2}, "HSE06+D3(BJ) against r²SCAN+rVV10": {"on_each_member's_sign": {"agree": 1, "disagree": 0, "too_close_to_tell": 1}, "on_each_pair's_order": {"agree": 1, "disagree": 0}, "mean_difference": 0.155, "mean_absolute_difference_as_percent_of_the_mean_size": 10.7, "mean_absolute_difference_in_changes_between_members_as_percent_of_their_mean_size": 1.0}}}]}